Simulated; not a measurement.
{"material": "Cmcm Al₂TiO₅(010) on I4₁/a SrMoO₄(101)", "family": "junctions of semiconductors and insulators", "design": {"substrate": "SrMoO4", "film": "Al2TiO5", "fit": 1}, "method": "One abrupt interface between two stoichiometric slabs in vacuum, at 0 K, with the film strained to the substrate. Indices are on the axes of each space group's standard setting. Each crystal was relaxed beforehand in r²SCAN+rVV10 in VASP. The learned potential PET-MAD ranked its faces and endings, and with D3 chose the arrangement, and but for magnetic metals and some other magnets set the film's thinning and inner displacements and each slab's far face, which DFT holds as they are. r²SCAN+rVV10 in our DFT code (PAW, 480 eV, dipole correction) relaxed up to 6 Å on each side of the interface, and the same atoms of each slab alone, for up to three pairs of endings. The values are those of the pair with the highest work of separation less the cost of its two cuts, which is the potential's less what the bare slabs gain in DFT. Band edges are those of the unstrained bulk crystals in HSE06, plus any spin–orbit shift from r²SCAN in VASP, lined up by the atoms' potentials in each slab's middle, and followed to the interface along any field there.", "check_against_measurements": {"summary": "The valence offsets were compared with published measurements on 103 pairs, whatever face was measured, and the conduction offsets on 40, many of them derived from measured gaps. They were 0.91 and 0.93 eV off (root mean square). Half of the valence offsets were within 0.38 eV, but 19 missed by over 1 eV, and the worst by 3.9 eV. Sorted afterwards, those with a face that is said to be made neutral by a partly filled plane, or with a warning of a field, did no better than predicting no change, and those with a gap of over 6 eV were about 1.2 eV off. The work and the dipole are unchecked. About a fifth of the library was added after this comparison: most of its magnets, ordered alloys and semimetals, every crystal of over 24 atoms, and those with Pr, Nd or a noble gas.", "properties": {"valence offset": {"bar": "missed, with a mean error in a change of 0.92 eV, against a bar of 0.35 and 1.76 for predicting no change", "least_change_taken_as_resolved": "0.95 eV"}, "conduction offset": {"bar": "missed, with a mean error in a change of 0.70 eV, against a bar of 0.35 and 1.42 for predicting no change", "least_change_taken_as_resolved": "0.95 eV"}}}, "known_limit": "Our DFT code often warns that a k-mesh, which is shifted off Γ, lacks the crystal's symmetry. For 107 bulk crystals with that warning, the HSE06 gaps were within 0.1 eV of VASP's. Its effect on the slabs is untested.", "warnings": ["Nothing tests how far the two crystals would react in time, or whether this interface could be grown. Other faces, endings or oxygen contents can give very different values."], "caution": "Some of these results are doubtful; see the notes after them.", "substrate": {"formula": "SrMoO4", "space_group": "I4_1/a", "lattice_lengths_A": [5.392, 5.392, 11.893], "face": "(101)", "cells_in_the_ending": 1, "outer_planes_before_relaxing": "SrO, O at 0.5 Å, O at 0.9 Å, MoO at 1.4 Å", "on_the_relaxed_bare_face": "each element's outermost atom lies at a depth of 0.0 Å for O, 0.3 Å for Sr and 1.2 Å for Mo", "hse06_gap_eV": 5.18, "r2scan_rvv10_gap_without_spin_orbit_coupling_eV": 4.1, "spin_orbit_coupling_included": true, "bare_ionisation_energy_eV": 6.68, "bare_electron_affinity_eV": 1.5}, "film": {"formula": "Al2TiO5", "space_group": "Cmcm", "lattice_lengths_A": [3.59, 9.327, 9.641], "face": "(010)", "cells_in_the_ending": 1, "outer_planes_before_relaxing": "O₂, Al₂ at 0.9 Å, TiO₂ at 1.3 Å, O₂ at 1.9 Å", "on_the_relaxed_bare_face": "each element's outermost atom lies at a depth of 0.0 Å for O, 1.0 Å for Al and 1.1 Å for Ti", "note": "The lattice lengths are the unstrained crystal's, and the bare levels the strained film's.", "hse06_gap_eV": 4.72, "r2scan_rvv10_gap_without_spin_orbit_coupling_eV": 3.43, "spin_orbit_coupling_included": false, "bare_ionisation_energy_eV": 9.03, "bare_electron_affinity_eV": 4.31}, "fit": "2 cells of Al₂TiO₅(010) on 2 of SrMoO₄(101), with [100] along [11-1], in 70.4 Å² and 224 atoms; the film is strained by +4.9% and −3.0% in the plane and +0.1% along its normal", "values": {"valence_offset_eV": -0.3, "conduction_offset_eV": -0.76, "work_of_separation_J_per_m2": 0.82, "shortest_distance_across_A": 1.91, "interface_dipole_eV": 2.05, "alignment": "staggered (type II), with the lower conduction edge in Al₂TiO₅ and the higher valence edge in SrMoO₄"}, "standard_errors": {}, "definitions": {"valence_offset_eV": "The film's valence edge less the substrate's.", "conduction_offset_eV": "The film's conduction edge less the substrate's.", "work_of_separation_J_per_m2": "The energy to part the interface into two relaxed slabs, with the film still strained.", "shortest_distance_across_A": "The shortest distance between an atom of the substrate and one of the film.", "interface_dipole_eV": "How far joining raises the film's levels against the substrate's, from where a common vacuum level puts them."}, "search": ["the learned potential PET-MAD, with D3's dispersion, relaxed 32 placings, and has a work of separation of 0.90 J/m² for this one", "SrMoO₄ ends, before relaxing and in one cell of its face, in SrO, O at 0.5 Å, O at 0.9 Å, MoO at 1.4 Å", "Al₂TiO₅ ends, before relaxing and in one cell of its face, in O₂, Al₂ at 0.9 Å, TiO₂ at 1.3 Å, O₂ at 1.9 Å"], "other_endings": [], "bonding": "shortest distance across 1.91 Å (Al–O, the film's atom first); contacts within 1.17 times their covalent radii and 0.7 Å of both atoms' shortest: Al–O 2.8 per nm² at 1.91–1.95 Å, O–Sr 4.3 per nm² at 2.44–2.83 Å", "structure": {"cell_A": [[-2.696, 6.529, 0.0], [-8.088, -6.529, 0.0], [0.0, 0.0, 51.2]], "symbols": "Sr O O O Mo O O Mo O O O Sr Sr O O O Mo O O Mo O O O Sr Sr O O O Mo O O Mo O O O Sr Sr O O O Mo O O Mo O O O Sr Sr O O O Mo O O Mo O O O Sr Sr O O O Mo O O Mo O O O Sr Sr O O O Mo O O Mo O O O Sr Sr O O O Mo O O Mo O O O Sr O O Al Al Ti O O O O O O Ti Al Al O O O O Al Al Ti O O O O O O Ti Al Al O O O O Al Al Ti O O O O O O Ti Al Al O O O O Al Al Ti O O O O O O Ti Al Al O O O O Al Al Ti O O O O O O Ti Al Al O O O O Al Al Ti O O O O O O Ti Al Al O O O O Al Al Ti O O O O O O Ti Al Al O O O O Al Al Ti O O O O O O Ti Al Al O O", "substrate_atoms": 96, "positions_from_the_learned_potential_A": [[-2.64, 1.5, 6.94], [-6.44, -0.4, 6.64], [-2.08, 3.85, 7.02], [-7.42, -3.73, 7.55], [-2.69, 5.31, 7.78], [-9.39, -0.14, 8.1], [-1.27, 1.33, 8.93], [-8.08, -3.98, 9.15], [-6.2, -1.6, 9.33], [-8.85, -2.56, 9.89], [-4.06, 1.98, 10.2], [-8.09, -0.19, 10.35], [-2.7, 3.67, 11.57], [-1.27, 1.54, 11.7], [-10.02, -0.45, 12.05], [-7.33, -1.38, 12.47], [-8.09, -5.57, 12.8], [-4.12, 2.17, 13.09], [-9.36, -2.95, 13.74], [-8.09, -1.74, 14.03], [-0.76, 0.6, 14.36], [-8.85, -0.33, 14.78], [-6.82, -2.32, 15.13], [-2.7, 2.08, 15.26], [-2.7, 5.9, 16.48], [-9.36, -2.76, 16.61], [-4.63, 1.77, 16.96], [-1.93, 0.85, 17.38], [-8.09, -3.34, 17.71], [-6.82, -2.13, 18.0], [-9.36, -0.73, 18.65], [-2.7, 0.48, 18.94], [-8.85, -3.71, 19.28], [-3.46, 1.9, 19.69], [-6.82, -0.09, 20.05], [-2.73, 4.32, 20.22], [-8.08, -4.89, 21.42], [-9.3, -0.46, 21.6], [-7.2, -2.54, 21.82], [-2.02, 2.91, 22.08], [-7.96, -1.13, 22.6], [-1.41, -0.05, 22.64], [-4.01, 1.39, 23.66], [-2.64, 2.57, 23.73], [-8.69, -1.57, 24.09], [-3.3, 4.04, 24.38], [-1.29, 1.91, 24.58], [-5.19, -0.13, 25.2], [-8.03, 1.5, 6.94], [-1.05, -0.4, 6.64], [-4.77, -2.68, 7.02], [-4.72, 2.8, 7.55], [-5.39, -1.22, 7.78], [-3.99, -0.14, 8.1], [-6.66, 1.33, 8.93], [-5.38, 2.55, 9.15], [-3.5, 4.92, 9.33], [-3.46, -2.56, 9.89], [-6.76, -4.55, 10.2], [-2.7, -0.19, 10.35], [-5.39, -2.86, 11.57], [-6.66, 1.54, 11.7], [-4.63, -0.45, 12.05], [-1.93, -1.38, 12.47], [-5.39, 0.96, 12.8], [-6.82, -4.36, 13.09], [-3.97, -2.95, 13.74], [-2.7, -1.74, 14.03], [-6.15, 0.6, 14.36], [-3.46, -0.33, 14.78], [-4.12, 4.21, 15.13], [-8.09, 2.08, 15.26], [-5.39, -0.63, 16.48], [-3.97, -2.76, 16.61], [-7.33, -4.76, 16.96], [-7.33, 0.85, 17.38], [-5.39, 3.19, 17.71], [-4.12, 4.4, 18.0], [-3.97, -0.73, 18.65], [-8.09, 0.48, 18.94], [-6.15, 2.82, 19.28], [-6.15, -4.63, 19.69], [-1.4, -0.08, 19.99], [-5.39, -2.22, 20.1], [-5.33, 1.5, 21.49], [-4.09, -0.7, 21.63], [-4.77, 3.87, 21.84], [-7.02, 2.92, 23.32], [-2.72, -1.22, 22.66], [-6.69, 0.03, 23.06], [-6.66, -4.81, 23.98], [-5.3, -4.01, 24.69], [-3.24, -1.36, 24.34], [-5.75, -2.56, 25.71], [-7.15, 1.38, 25.86], [-2.76, 6.31, 24.76], [-3.22, -1.38, 44.56], [-5.97, -2.26, 44.55], [-8.68, 0.51, 43.52], [-1.86, -0.89, 43.53], [-5.94, 1.45, 43.54], [-2.2, 0.88, 43.35], [-6.97, -4.51, 43.34], [-9.29, -3.45, 42.74], [-5.26, -0.18, 42.58], [-2.8, -1.21, 41.99], [-6.37, -2.43, 41.99], [-8.63, -5.09, 41.97], [-7.02, -0.78, 41.59], [-3.51, 0.41, 41.59], [-1.85, 1.03, 40.74], [-7.33, -4.67, 40.74], [-4.0, 0.2, 39.88], [-6.53, -0.58, 39.87], [-6.77, -4.43, 39.0], [-2.41, 0.8, 39.0], [-5.26, -0.19, 38.63], [-2.95, 2.49, 38.54], [-7.58, -2.86, 38.54], [-8.63, -5.08, 38.07], [-5.94, 1.44, 37.87], [-3.53, 0.41, 37.4], [-6.99, -0.78, 37.4], [-9.31, -3.45, 37.32], [-7.8, 0.8, 36.94], [-4.07, 2.1, 36.94], [-2.48, 2.64, 36.04], [-8.05, -3.01, 36.04], [-3.33, -1.38, 35.24], [-5.85, -2.26, 35.24], [-8.79, 0.46, 34.33], [-1.74, -0.83, 34.33], [-5.94, 1.44, 33.96], [-2.27, 0.85, 33.88], [-6.9, -4.49, 33.88], [-9.31, -3.45, 33.4], [-5.26, -0.19, 33.2], [-2.86, -1.22, 32.74], [-6.31, -2.41, 32.73], [-8.63, -5.08, 32.65], [-7.13, -0.84, 32.28], [-3.4, 0.46, 32.28], [-1.84, 1.07, 31.45], [-7.39, -4.68, 31.36], [-3.96, 0.22, 30.49], [-6.57, -0.61, 30.51], [-6.82, -4.41, 29.61], [-2.23, 0.88, 29.78], [-5.26, -0.23, 29.27], [-3.07, 2.36, 29.27], [-7.59, -2.79, 29.16], [-0.62, 1.46, 28.8], [-4.4, -1.81, 28.62], [-3.9, 0.27, 27.56], [-6.86, -0.75, 27.75], [-1.41, 3.04, 27.79], [-7.96, 0.75, 27.51], [-4.12, 2.07, 27.79], [-2.77, 2.56, 26.74], [-8.24, -3.07, 26.67], [-4.57, 1.88, 44.56], [-7.32, 1.01, 44.55], [-7.33, -2.75, 43.52], [-3.21, 2.37, 43.53], [-4.6, -1.82, 43.54], [-3.54, 4.14, 43.35], [-8.32, -1.25, 43.34], [-10.64, -0.18, 42.74], [-6.61, 3.08, 42.58], [-4.15, 2.06, 41.99], [-7.72, 0.84, 41.99], [-9.98, -1.82, 41.97], [-5.67, -4.05, 41.59], [-4.86, 3.68, 41.59], [-3.19, 4.3, 40.74], [-8.68, -1.41, 40.74], [-5.35, 3.47, 39.88], [-5.18, -3.84, 39.87], [-8.12, -1.17, 39.0], [-3.76, 4.06, 39.0], [-6.61, 3.08, 38.63], [-1.6, -0.78, 38.54], [-8.93, 0.41, 38.54], [-9.98, -1.82, 38.07], [-4.59, -1.82, 37.87], [-4.88, 3.67, 37.4], [-5.64, -4.04, 37.4], [-10.66, -0.18, 37.32], [-6.45, -2.47, 36.94], [-2.72, -1.17, 36.94], [-1.13, -0.62, 36.04], [-9.39, 0.25, 36.04], [-4.68, 1.88, 35.24], [-7.2, 1.01, 35.24], [-7.44, -2.8, 34.33], [-3.09, 2.43, 34.33], [-4.59, -1.82, 33.96], [-3.62, 4.12, 33.88], [-8.25, -1.23, 33.88], [-10.65, -0.19, 33.4], [-6.61, 3.08, 33.2], [-4.21, 2.04, 32.74], [-7.66, 0.85, 32.73], [-9.98, -1.82, 32.65], [-5.78, -4.1, 32.28], [-4.75, 3.73, 32.28], [-3.16, 4.31, 31.38], [-8.71, -1.42, 31.4], [-5.32, 3.47, 30.57], [-5.23, -3.87, 30.56], [-8.17, -1.2, 29.71], [-3.73, 4.07, 29.66], [-6.61, 3.06, 29.34], [-1.74, -0.76, 29.3], [-8.89, 0.36, 29.19], [-2.11, 4.65, 28.73], [-5.85, 1.48, 28.58], [-4.91, 3.67, 28.0], [-5.73, -4.04, 28.03], [-2.66, 6.34, 27.97], [-6.72, -2.56, 27.43], [-2.74, -1.14, 27.78], [-1.31, -0.57, 26.82], [-9.51, 0.21, 26.74]], "relaxed_positions_A": [[-2.64, 1.5, 6.94], [-6.44, -0.4, 6.64], [-2.08, 3.85, 7.02], [-7.42, -3.73, 7.55], [-2.69, 5.31, 7.78], [-9.39, -0.14, 8.1], [-1.27, 1.33, 8.93], [-8.08, -3.98, 9.15], [-6.2, -1.6, 9.33], [-8.85, -2.56, 9.89], [-4.06, 1.98, 10.2], [-8.09, -0.19, 10.35], [-2.7, 3.67, 11.57], [-1.27, 1.54, 11.7], [-10.02, -0.45, 12.05], [-7.33, -1.38, 12.47], [-8.09, -5.57, 12.8], [-4.12, 2.17, 13.09], [-9.36, -2.95, 13.74], [-8.09, -1.74, 14.03], [-0.76, 0.6, 14.36], [-8.85, -0.33, 14.78], [-6.82, -2.32, 15.13], [-2.7, 2.08, 15.26], [-2.7, 5.9, 16.48], [-9.36, -2.76, 16.61], [-4.63, 1.77, 16.96], [-1.93, 0.85, 17.38], [-8.09, -3.34, 17.71], [-6.82, -2.13, 18.0], [-9.36, -0.73, 18.65], [-2.7, 0.48, 18.94], [-8.85, -3.71, 19.28], [-3.46, 1.9, 19.69], [-6.84, -0.1, 20.07], [-2.74, 4.32, 20.2], [-8.07, -4.88, 21.41], [-9.33, -0.47, 21.62], [-7.19, -2.54, 21.83], [-2.02, 2.91, 22.07], [-7.97, -1.12, 22.59], [-1.43, -0.04, 22.64], [-4.02, 1.4, 23.66], [-2.65, 2.58, 23.72], [-8.66, -1.57, 24.11], [-3.3, 4.07, 24.36], [-1.3, 1.92, 24.57], [-5.23, -0.15, 25.11], [-8.03, 1.5, 6.94], [-1.05, -0.4, 6.64], [-4.77, -2.68, 7.02], [-4.72, 2.8, 7.55], [-5.39, -1.22, 7.78], [-3.99, -0.14, 8.1], [-6.66, 1.33, 8.93], [-5.38, 2.55, 9.15], [-3.5, 4.92, 9.33], [-3.46, -2.56, 9.89], [-6.76, -4.55, 10.2], [-2.7, -0.19, 10.35], [-5.39, -2.86, 11.57], [-6.66, 1.54, 11.7], [-4.63, -0.45, 12.05], [-1.93, -1.38, 12.47], [-5.39, 0.96, 12.8], [-6.82, -4.36, 13.09], [-3.97, -2.95, 13.74], [-2.7, -1.74, 14.03], [-6.15, 0.6, 14.36], [-3.46, -0.33, 14.78], [-4.12, 4.21, 15.13], [-8.09, 2.08, 15.26], [-5.39, -0.63, 16.48], [-3.97, -2.76, 16.61], [-7.33, -4.76, 16.96], [-7.33, 0.85, 17.38], [-5.39, 3.19, 17.71], [-4.12, 4.4, 18.0], [-3.97, -0.73, 18.65], [-8.09, 0.48, 18.94], [-6.15, 2.82, 19.28], [-6.15, -4.63, 19.69], [-1.41, -0.09, 19.99], [-5.38, -2.22, 20.09], [-5.34, 1.51, 21.47], [-4.11, -0.71, 21.66], [-4.78, 3.87, 21.84], [-7.02, 2.93, 23.32], [-2.73, -1.22, 22.67], [-6.72, 0.07, 23.04], [-6.66, -4.8, 23.98], [-5.28, -4.03, 24.68], [-3.24, -1.36, 24.35], [-5.73, -2.57, 25.71], [-7.13, 1.36, 25.85], [-2.74, 6.33, 24.71], [-3.21, -1.39, 44.53], [-5.96, -2.26, 44.52], [-8.67, 0.5, 43.49], [-1.85, -0.9, 43.5], [-5.93, 1.44, 43.51], [-2.18, 0.87, 43.32], [-6.96, -4.52, 43.31], [-9.27, -3.46, 42.71], [-5.25, -0.19, 42.55], [-2.79, -1.22, 41.96], [-6.35, -2.43, 41.96], [-8.62, -5.09, 41.94], [-7.0, -0.79, 41.56], [-3.5, 0.4, 41.56], [-1.83, 1.03, 40.71], [-7.32, -4.68, 40.71], [-3.99, 0.2, 39.84], [-6.51, -0.59, 39.84], [-6.75, -4.44, 38.97], [-2.4, 0.79, 38.97], [-5.25, -0.2, 38.59], [-2.93, 2.48, 38.51], [-7.56, -2.87, 38.51], [-8.62, -5.09, 38.04], [-5.92, 1.44, 37.84], [-3.52, 0.4, 37.37], [-6.98, -0.79, 37.37], [-9.29, -3.46, 37.28], [-7.79, 0.79, 36.91], [-4.06, 2.09, 36.91], [-2.47, 2.63, 36.01], [-8.03, -3.02, 36.01], [-3.32, -1.39, 35.21], [-5.84, -2.26, 35.21], [-8.78, 0.46, 34.3], [-1.73, -0.84, 34.3], [-5.92, 1.44, 33.93], [-2.26, 0.85, 33.85], [-6.89, -4.5, 33.85], [-9.29, -3.46, 33.37], [-5.25, -0.2, 33.17], [-2.85, -1.23, 32.7], [-6.3, -2.42, 32.7], [-8.62, -5.09, 32.62], [-7.12, -0.84, 32.25], [-3.38, 0.46, 32.25], [-1.83, 1.06, 31.42], [-7.37, -4.69, 31.33], [-3.96, 0.21, 30.47], [-6.55, -0.61, 30.49], [-6.8, -4.43, 29.59], [-2.23, 0.87, 29.74], [-5.24, -0.24, 29.23], [-3.07, 2.35, 29.24], [-7.57, -2.81, 29.14], [-0.61, 1.44, 28.78], [-4.4, -1.83, 28.57], [-3.88, 0.27, 27.55], [-6.86, -0.76, 27.75], [-1.39, 3.03, 27.76], [-7.94, 0.74, 27.47], [-4.11, 2.06, 27.76], [-2.75, 2.56, 26.72], [-8.21, -3.09, 26.65], [-4.56, 1.88, 44.53], [-7.31, 1.0, 44.52], [-7.32, -2.76, 43.49], [-3.2, 2.36, 43.5], [-4.58, -1.83, 43.51], [-3.53, 4.13, 43.32], [-8.31, -1.25, 43.31], [-10.62, -0.19, 42.71], [-6.6, 3.07, 42.55], [-4.14, 2.05, 41.96], [-7.7, 0.83, 41.96], [-9.96, -1.83, 41.94], [-5.66, -4.06, 41.56], [-4.85, 3.67, 41.56], [-3.18, 4.29, 40.71], [-8.67, -1.41, 40.71], [-5.33, 3.46, 39.84], [-5.17, -3.85, 39.84], [-8.1, -1.18, 38.97], [-3.75, 4.05, 38.97], [-6.6, 3.07, 38.59], [-1.59, -0.79, 38.51], [-8.91, 0.4, 38.51], [-9.97, -1.83, 38.04], [-4.57, -1.83, 37.84], [-4.87, 3.66, 37.37], [-5.63, -4.05, 37.37], [-10.64, -0.19, 37.28], [-6.44, -2.48, 36.91], [-2.71, -1.18, 36.91], [-1.12, -0.63, 36.01], [-9.38, 0.24, 36.01], [-4.67, 1.88, 35.21], [-7.18, 1.0, 35.21], [-7.43, -2.81, 34.3], [-3.07, 2.42, 34.3], [-4.57, -1.83, 33.93], [-3.61, 4.11, 33.85], [-8.24, -1.23, 33.85], [-10.64, -0.19, 33.37], [-6.6, 3.07, 33.17], [-4.19, 2.03, 32.7], [-7.65, 0.85, 32.7], [-9.97, -1.82, 32.62], [-5.77, -4.11, 32.25], [-4.73, 3.72, 32.25], [-3.15, 4.3, 31.35], [-8.7, -1.43, 31.36], [-5.32, 3.46, 30.54], [-5.21, -3.87, 30.53], [-8.13, -1.2, 29.67], [-3.73, 4.06, 29.62], [-6.61, 3.05, 29.3], [-1.75, -0.77, 29.26], [-8.88, 0.36, 29.16], [-2.11, 4.64, 28.7], [-5.84, 1.47, 28.55], [-4.9, 3.66, 27.98], [-5.71, -4.06, 28.0], [-2.65, 6.32, 27.94], [-6.69, -2.58, 27.4], [-2.73, -1.15, 27.73], [-1.29, -0.57, 26.79], [-9.49, 0.2, 26.71]], "largest_force_eV_per_A": 0.031}, "notes_on_the_results": {"warnings": ["The joined cell has rearranged, moving an atom of O in SrMoO₄ by 1.2 Å, and another search could end elsewhere."]}, "run_times": ["structure search with the learned potential PET-MAD and D3 (224 atoms): 732 s on 16 vCPUs (AMD EPYC).", "r²SCAN+rVV10 potentials and edges of a bulk crystal in our DFT code, 2 runs (12 to 16 atoms): 7 to 10 s each on 16 vCPUs (AMD EPYC, Intel Xeon).", "HSE06 band edges of a bulk crystal in our DFT code, 2 runs (12 to 16 atoms): 11 s each on 16 vCPUs (AMD EPYC).", "r²SCAN+rVV10 relaxation of a slab in our DFT code, 3 runs (96 to 224 atoms): 102 to 1,023 s each on 16 vCPUs (Intel Xeon).", "r²SCAN+rVV10 single point of a slab in our DFT code, 3 runs (96 to 224 atoms): 58 to 365 s each on 16 vCPUs (Intel Xeon)."]}